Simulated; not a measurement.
{"film": "amorphous In–Ga–Zn oxide (In:Ga:Zn = 1:2:1)", "defect": "one added F", "series": "Added F atoms in amorphous In–Ga–Zn oxide (In:Ga:Zn = 1:2:1), from site to site", "method": "Plane-wave PAW DFT in our DFT code, at the one k-point (¼, ¼, ¼) and at the film's own fixed lattice. r²SCAN found the structures, with the middle of a smooth cutoff at 330 eV in the searches and then at 540 eV. HSE06, DD-PBE0 and HISS are single points at those structures, at 510 eV. DD-PBE0 has 1/ε∞ = 0.287 of exact exchange, by the film's calculated ε∞, and HISS is a double range-separated hybrid. An even number of electrons was relaxed without spin, and then tested for a lower magnetic state in r²SCAN, but not in the hybrids. \"HSE06, relaxed\" is no single point, but has each structure converged again in HSE06. At each charge DFT relaxed starting structures about the site. Where a first round of those gave a form of the wanted sort, with an even number of electrons, a learned potential proposed more. The lowest form of that sort was taken, which needn't be the lowest in the cell. Where hops were searched, it then settled, step by step, into any lower minimum that it reaches with its charge kept, either over less than 0.2 eV or, if that minimum is no hop away, by a way no higher than its lowest hop. The film wasn't annealed about it. Only the ion F⁻ was searched, between the film's atoms or in the place of an O that it pushes out. The first starts lay within about 3.5 Å of the chosen O, and were followed wherever they relaxed to. A hop moves the defect by over 1.5 Å, or changes which anions are bonded to each other. It keeps its charge all the way, and in r²SCAN has a barrier back of at least 0.15 eV. Ways on which the charge leaves for a band weren't aimed at, and don't count. A move of under 2.5 Å counts only if the ion both loses a metal and gains one. Changing places with an O was hardly searched. A hop may only cross the void that it's in, and leaving that can take several times as much, so the lowest doesn't show how mobile it is. A hop's barrier is r²SCAN's highest saddle over the start, with no zero-point energy or correction for images. Where it has several, those within 0.1 eV of that one were tested too, and some lower ones, as where its prefactor is large. Its rate adds the waiting time over any of them that lengthens the wait by a quarter or more in some method. An untested one may still be the slowest. A rate is along that one way, and counts no time in any minimum but the start. A hop's end may fall further. A single hop may be undone, so these aren't the activation energies of diffusion. Climbing-image nudged elastic bands (NEBs) ran towards the likeliest neighbouring minima. A saddle was sought at each hump, and any that converged was relaxed down both sides, until saddles, or NEBs with no hump, joined the two ends, or a few rounds had run. The lowest hops found are given, with each sort of end in turn. Rates are from harmonic transition-state theory with quantum modes and no thermal expansion, times Skodje and Truhlar's tunnelling factor for a parabolic barrier. A prefactor is one saddle's rate divided by exp(−barrier/kT), so it includes the zero-point energy, which the barrier leaves out. Every method's rate has r²SCAN's prefactor, in which any other mode within 15 cm⁻¹ of zero counts as 15. The modes are the whole cell's, at the lower cutoff. Structures and charges are r²SCAN's. A way that was still unjoined after a few rounds of NEBs was dropped, unless those put it under every joined hop, in which case more were run. In, Ga and Zn count as bonded to O, F or N within 2.65, 2.35 and 2.5 Å, and to Cl within 0.35 more. Two anions are bonded within 2.1 Å, or 2.3 with Cl. A metal's count of O leaves out an added O₂. Its bond to O is broken or made if it passes that length by 0.15 Å on both sides.", "film's_making": "The film is modelled by 8 cubic, periodic and stoichiometric cells of 171 atoms, with no surface and no hydrogen of their own. A learned potential cooled each from a melt, at 10 K/ps from 1,900 to 700 K, at no pressure. r²SCAN relaxed the cells to zero pressure, though a cube keeps a shear stress of about 1 GPa, and aged them: it put a vacancy (neutral, and +2) or a proton at each O, or a hydride beside each metal atom, relaxed, undid that and relaxed again, and kept any form that was over 0.04 eV lower with no O–O or metal–metal bond. A wider search can still find lower ones. A sputtered or ALD film isn't made so, and its structure may differ.", "known_errors": "At 14 sites of seven such defects in two compositions, r²SCAN's search was repeated with about twice the starts and paths. Two, of F and Cl in an O's place, found lower starts and hadn't ended. Of the others' 14 lowest barriers, eight stayed within 0.05 eV, and six fell, by 3 to 23%, so a lower hop is often missed. Converged again in cells four times as large, in r²SCAN at the lower cutoff, 13 barriers moved by 0.06 eV (root mean square; 4% of their mean), and one of them by about 20%. Another, which moves 26 atoms, didn't converge there. At the same structures, 94 r²SCAN barriers, none of them O₂'s, differed in VASP by 0.05 eV (root mean square; 4% of their mean), and the oxide ion's by 9%. Against the RPA at the same structures, 131 barriers of F, Cl, N₂ and the oxide ion differed by 8% in r²SCAN, 4% in HSE06, 5% in DD-PBE0 and 14% in HISS (root mean squares, over their mean of 1.3 eV). These defects' prefactors weren't tested, and nor was the harmonic approximation.", "lab_check": "We know of no measured barrier or rate that is surely this defect's, so these values are unchecked.", "cell": {"atoms": "In18 Ga36 Zn18 O99", "side_Å": 12.93, "film's_density_g/cm³": 5.66}, "site": "cell 8, site 91, an O that was chosen at random, apart from its cell's others", "charges": [{"charge": "−1", "start": {"it_is": "a fluoride ion", "its_anions": [{"atom": "F", "its_metals_(and_how_many_O_each_has)": "Ga at 1.89 Å (4 O), Ga at 2.21 Å (4 O)", "Bader_charge_e": -0.79}]}, "search": "21 relaxations at neighbouring places, 27 NEBs and 22 saddles, some of which may be the same", "hops": [{"hop": "F moves to another place", "its_move_Å": 2.51, "its_metals": {"kept": "none", "lost": "Ga2", "gained": "Ga"}, "saddles_on_the_way": 1, "film's_change": {"furthest_move": "F by 2.51 Å", "move_over_0.5_Å": "1 F and 1 O", "bonds_made": "1 Zn–O"}, "saddle": {"its_unstable_mode_moves_most": "F", "its_anions": [{"atom": "F", "its_metals_(and_how_many_O_each_has)": "Zn at 2.26 Å (4 O)", "Bader_charge_e": -0.82}], "atoms_within_3.5_Å_of_the_moving_F_xyz": "F 0.00 0.00 0.00; Zn 1.36 1.79 0.26; Ga -1.29 1.57 -1.39; Ga 1.86 -1.20 1.13; O 2.65 0.27 0.29; O 0.49 2.21 -1.44; O 0.52 1.71 2.02; O 0.67 -1.83 -2.09; O 0.80 -1.28 2.62; O -2.91 0.86 -0.90; O -0.82 0.62 -3.06; Ga -1.24 2.31 2.07; Ga 0.49 0.41 3.29; Ga -0.88 -2.76 -1.70; O -2.43 -2.21 -0.94; O -1.48 3.05 0.37", "imaginary_wavenumber_cm⁻¹": 215}, "end": {"it_is": "a fluoride ion", "its_anions": [{"atom": "F", "its_metals_(and_how_many_O_each_has)": "Ga at 1.87 Å (5 O)", "Bader_charge_e": -0.8}]}, "end_over_the_start_eV": {"r²SCAN": 0.65, "HSE06": 0.67, "DD-PBE0": 0.68, "HISS": 0.7, "HSE06, relaxed": 0.67}, "barrier_eV": {"r²SCAN": 1.1, "HSE06": 1.12, "DD-PBE0": 1.14, "HISS": 1.17, "HSE06, relaxed": 1.12}, "barrier's_range_across_methods": {"eV": 0.07, "percent_of_their_mean": 6}, "zero-point_change_eV": -0.01, "rates": {"100 °C": {"prefactor_THz": 8.1, "log10_of_the_rate_per_second": {"r²SCAN": -1.9, "HSE06": -2.2, "DD-PBE0": -2.5, "HISS": -2.9, "HSE06, relaxed": -2.2}, "range_in_decades": 1.0}, "250 °C": {"prefactor_THz": 8.3, "log10_of_the_rate_per_second": {"r²SCAN": 2.3, "HSE06": 2.1, "DD-PBE0": 1.9, "HISS": 1.6, "HSE06, relaxed": 2.2}, "range_in_decades": 0.7}, "400 °C": {"prefactor_THz": 8.4, "log10_of_the_rate_per_second": {"r²SCAN": 4.7, "HSE06": 4.5, "DD-PBE0": 4.4, "HISS": 4.2, "HSE06, relaxed": 4.6}, "range_in_decades": 0.5}}}, {"hop": "F moves to another place", "its_move_Å": 2.83, "its_metals": {"kept": "none", "lost": "Ga2", "gained": "Ga2"}, "saddles_on_the_way": 1, "film's_change": {"furthest_move": "F by 2.83 Å", "move_over_0.5_Å": "1 F and 1 O"}, "saddle": {"its_unstable_mode_moves_most": "F", "its_anions": [{"atom": "F", "its_metals_(and_how_many_O_each_has)": "Ga at 1.94 Å (4 O)", "Bader_charge_e": -0.8}], "atoms_within_3.5_Å_of_the_moving_F_xyz": "F 0.00 0.00 0.00; Ga 0.85 0.52 1.66; O 1.07 2.14 0.69; O 1.64 -1.21 1.54; Ga -0.78 2.46 0.62; Ga 2.51 -1.21 -0.08; O -0.62 0.84 2.75; Zn 1.93 2.08 -1.03; O 3.01 0.37 -1.00; O -2.51 1.90 0.72; O -1.32 -2.95 0.29", "imaginary_wavenumber_cm⁻¹": 122}, "end": {"it_is": "a fluoride ion", "its_anions": [{"atom": "F", "its_metals_(and_how_many_O_each_has)": "Ga at 1.93 Å (4 O), Ga at 2.13 Å (4 O)", "Bader_charge_e": -0.79}]}, "end_over_the_start_eV": {"r²SCAN": 0.99, "HSE06": 1.02, "DD-PBE0": 1.05, "HISS": 1.12, "HSE06, relaxed": 1.02}, "barrier_eV": {"r²SCAN": 1.24, "HSE06": 1.26, "DD-PBE0": 1.3, "HISS": 1.39, "HSE06, relaxed": 1.26}, "barrier's_range_across_methods": {"eV": 0.14, "percent_of_their_mean": 11}, "zero-point_change_eV": -0.01, "rates": {"100 °C": {"prefactor_THz": 8.9, "log10_of_the_rate_per_second": {"r²SCAN": -3.9, "HSE06": -4.1, "DD-PBE0": -4.5, "HISS": -5.8, "HSE06, relaxed": -4.0}, "range_in_decades": 1.9}, "250 °C": {"prefactor_THz": 8.7, "log10_of_the_rate_per_second": {"r²SCAN": 1.0, "HSE06": 0.8, "DD-PBE0": 0.5, "HISS": -0.4, "HSE06, relaxed": 0.8}, "range_in_decades": 1.4}, "400 °C": {"prefactor_THz": 8.6, "log10_of_the_rate_per_second": {"r²SCAN": 3.6, "HSE06": 3.5, "DD-PBE0": 3.2, "HISS": 2.6, "HSE06, relaxed": 3.5}, "range_in_decades": 1.1}}}], "barriers_of_the_other_hops_that_were_found,_in_r²SCAN_at_the_lower_cutoff_eV": [1.34, 1.58, 1.99]}], "note_on_the_runs": "A run of rough relaxations has up to four, with the time of all and the steps of the longest.", "run_times": ["rough r²SCAN relaxations of a search, in our DFT code, 6 runs (172 atoms): 286 to 1,836 s each on 4 vCPUs (AMD EPYC, Intel Xeon).", "rough r²SCAN bands, with their saddles and descents, in our DFT code, 27 runs (172 atoms): 257 to 5,482 s each on 4 vCPUs (AMD EPYC, Intel Xeon).", "r²SCAN saddle search and single point, in our DFT code, 2 runs (172 atoms): 299 to 317 s each on 8 vCPUs (AMD EPYC).", "single points in HSE06, DD-PBE0, HISS, with the search for lower states, in our DFT code, 4 runs (172 atoms): 809 to 1,989 s each on 16 vCPUs (AMD EPYC, Intel Xeon).", "HSE06 saddle search and single point, in our DFT code, 2 runs (172 atoms): 669 to 1,069 s each on 16 vCPUs (AMD EPYC, Intel Xeon).", "r²SCAN relaxation and single point, in our DFT code, 2 runs (172 atoms): 251 to 467 s each on 8 vCPUs (AMD EPYC, Intel Xeon).", "HSE06 relaxation and single point, in our DFT code, 2 runs (172 atoms): 422 to 565 s each on 16 vCPUs (Intel Xeon).", "the whole cell's rough r²SCAN force constants, by finite differences, in our DFT code, 3 runs (172 atoms): 13,657 to 16,622 s each on 4 vCPUs (AMD EPYC)."]}